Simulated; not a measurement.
{"material": "P4/nmm BaZrN₂(001) on P-42m AgIn₅Se₈(001)", "family": "junctions of semiconductors and insulators", "design": {"substrate": "AgIn5Se8", "film": "BaZrN2", "fit": 1}, "method": "One abrupt interface between two stoichiometric slabs in vacuum, at 0 K, with the film strained to the substrate. Indices are on the axes of each space group's standard setting. Each crystal was relaxed beforehand in r²SCAN+rVV10 in VASP. The learned potential PET-MAD ranked its faces and endings, and with D3 chose the arrangement, and but for magnetic metals and some other magnets set the film's thinning and inner displacements and each slab's far face, which DFT holds as they are. r²SCAN+rVV10 in our DFT code (PAW, 480 eV, dipole correction) relaxed up to 6 Å on each side of the interface, and the same atoms of each slab alone, for up to three pairs of endings. The values are those of the pair with the highest work of separation less the cost of its two cuts, which is the potential's less what the bare slabs gain in DFT. Band edges are those of the unstrained bulk crystals in HSE06, plus any spin–orbit shift from r²SCAN in VASP, lined up by the atoms' potentials in each slab's middle, and followed to the interface along any field there.", "check_against_measurements": {"summary": "The valence offsets were compared with published measurements on 103 pairs, whatever face was measured, and the conduction offsets on 40, many of them derived from measured gaps. They were 0.91 and 0.93 eV off (root mean square). Half of the valence offsets were within 0.38 eV, but 19 missed by over 1 eV, and the worst by 3.9 eV. Sorted afterwards, those with a face that is said to be made neutral by a partly filled plane, or with a warning of a field, did no better than predicting no change, and those with a gap of over 6 eV were about 1.2 eV off. The work and the dipole are unchecked. About a fifth of the library was added after this comparison: most of its magnets, ordered alloys and semimetals, every crystal of over 24 atoms, and those with Pr, Nd or a noble gas.", "properties": {"valence offset": {"bar": "missed, with a mean error in a change of 0.92 eV, against a bar of 0.35 and 1.76 for predicting no change", "least_change_taken_as_resolved": "0.95 eV"}, "conduction offset": {"bar": "missed, with a mean error in a change of 0.70 eV, against a bar of 0.35 and 1.42 for predicting no change", "least_change_taken_as_resolved": "0.95 eV"}}}, "warnings": ["Nothing tests how far the two crystals would react in time, or whether this interface could be grown. Other faces, endings or oxygen contents can give very different values."], "caution": "Some of these results are doubtful; see the notes after them.", "substrate": {"formula": "AgIn5Se8", "space_group": "P-42m", "lattice_lengths_A": [5.809, 5.809, 11.733], "face": "(001)", "cells_in_the_ending": 2, "outer_planes_before_relaxing": "Ag, Se₄ at 1.4 Å, In₄ at 2.9 Å", "on_the_relaxed_bare_face": "each element's outermost atom lies at a depth of 0.0 Å for Ag, 0.1 Å for Se and 1.7 Å for In", "hse06_gap_eV": 1.18, "r2scan_rvv10_gap_without_spin_orbit_coupling_eV": 0.64, "spin_orbit_coupling_included": true, "bare_ionisation_energy_eV": 6.03, "bare_electron_affinity_eV": 4.85}, "film": {"formula": "BaZrN2", "space_group": "P4/nmm", "lattice_lengths_A": [4.163, 4.163, 8.362], "face": "(001)", "cells_in_the_ending": 1, "outer_planes_before_relaxing": "BaN, Zr at 2.2 Å, N₂ at 2.9 Å", "on_the_relaxed_bare_face": "each element's outermost atom lies at a depth of 0.0 Å for Ba, 0.3 Å for N and 2.3 Å for Zr", "note": "The lattice lengths are the unstrained crystal's, and the bare levels the strained film's.", "hse06_gap_eV": 1.98, "r2scan_rvv10_gap_without_spin_orbit_coupling_eV": 1.43, "spin_orbit_coupling_included": true, "bare_ionisation_energy_eV": 2.55, "bare_electron_affinity_eV": 0.56}, "fit": "4 cells of BaZrN₂(001) on 2 of AgIn₅Se₈(001), with [110] along [010], in 67.5 Å² and 152 atoms; the film is strained by −1.3% and −1.3% in the plane and +1.7% along its normal", "values": {"valence_offset_eV": 1.27, "conduction_offset_eV": 2.07, "work_of_separation_J_per_m2": 0.73, "shortest_distance_across_A": 2.12, "interface_dipole_eV": -2.21, "alignment": "a broken gap (type III), with the lower conduction edge in AgIn₅Se₈ and the higher valence edge in BaZrN₂"}, "standard_errors": {"valence_offset_eV": 0.2, "conduction_offset_eV": 0.2, "interface_dipole_eV": 0.2}, "definitions": {"valence_offset_eV": "The film's valence edge less the substrate's.", "conduction_offset_eV": "The film's conduction edge less the substrate's.", "work_of_separation_J_per_m2": "The energy to part the interface into two relaxed slabs, with the film still strained.", "shortest_distance_across_A": "The shortest distance between an atom of the substrate and one of the film.", "interface_dipole_eV": "How far joining raises the film's levels against the substrate's, from where a common vacuum level puts them.", "standard_errors": "Rough allowances for tied endings, a field in a slab, charge in r²SCAN's bands or a semimetal's gap on the k-mesh. They aren't statistical, and leave out the method's own error."}, "search": ["the learned potential PET-MAD, with D3's dispersion, relaxed 32 placings, and has a work of separation of 0.97 J/m² for this one", "AgIn₅Se₈(001) is made neutral by a partly filled outer plane, and ends, before relaxing and in 2 cells of its face, in Ag, Se₄ at 1.4 Å, In₄ at 2.9 Å", "BaZrN₂ ends, before relaxing and in one cell of its face, in BaN, Zr at 2.2 Å, N₂ at 2.9 Å"], "other_endings": [], "bonding": "shortest distance across 2.12 Å (N–Ag, the film's atom first); contacts within 1.17 times their covalent radii and 0.7 Å of both atoms' shortest: N–Ag 1.5 per nm² at 2.12 Å, Ba–Se 11.9 per nm² at 3.56–3.83 Å", "structure": {"cell_A": [[0.0, 5.809, 0.0], [-11.618, 0.0, 0.0], [0.0, 0.0, 60.48]], "symbols": "Ag Se Se Se Se In In In In Se Se Se Se In In Se Se Se Se In In In In Se Se Se Se Ag Ag Se Se Se Se In In In In Se Se Se Se In In Se Se Se Se In In In In Se Se Se Se Ag Ba N Zr N N Zr N Ba Ba N Zr N N Zr N Ba Ba N Zr N N Zr N Ba Ba N Zr N N Zr N Ba Ba N Zr N N Zr N Ba Ba N Zr N N Zr N Ba Ba N Zr N N Zr N Ba Ba N Zr N N Zr N Ba Ba N Zr N N Zr N Ba Ba N Zr N N Zr N Ba Ba N Zr N N Zr N Ba Ba N Zr N N Zr N Ba", "substrate_atoms": 56, "positions_from_the_learned_potential_A": [[-0.0, 0.0, 6.56], [-1.73, 1.73, 6.75], [-4.37, 4.37, 6.69], [-7.25, 1.46, 6.69], [-9.89, 4.08, 6.75], [-11.62, 2.91, 8.3], [-3.01, 5.8, 8.25], [-5.81, 2.91, 8.2], [-8.6, 0.02, 8.25], [-1.34, 4.53, 9.93], [-4.52, 1.35, 9.95], [-7.1, 4.46, 9.95], [-10.28, 1.29, 9.93], [-2.9, 2.9, 11.26], [-8.71, 2.9, 11.26], [-1.31, 1.31, 12.57], [-4.5, 4.5, 12.57], [-7.11, 1.31, 12.57], [-10.31, 4.5, 12.57], [-2.9, 0.0, 14.25], [0.0, 2.9, 14.25], [-8.71, 0.0, 14.25], [-5.81, 2.9, 14.25], [-1.6, 4.21, 15.76], [-4.21, 1.6, 15.76], [-7.41, 4.21, 15.76], [-10.02, 1.6, 15.76], [0.0, 0.0, 17.13], [-5.81, 0.0, 17.13], [-1.6, 1.6, 18.49], [-4.21, 4.21, 18.49], [-7.41, 1.6, 18.49], [-10.02, 4.21, 18.49], [0.0, 2.9, 20.01], [-2.9, 0.0, 20.01], [-5.81, 2.9, 20.01], [-8.71, 0.0, 20.01], [-1.31, 4.5, 21.69], [-4.5, 1.31, 21.69], [-7.11, 4.5, 21.69], [-10.31, 1.31, 21.69], [-2.9, 2.9, 22.99], [-8.71, 2.9, 22.99], [-1.32, 1.34, 24.4], [-4.48, 4.5, 24.4], [-7.14, 1.3, 24.4], [-10.3, 4.47, 24.4], [-2.88, 5.79, 26.03], [-0.01, 2.9, 26.06], [-8.76, 0.02, 26.04], [-5.81, 2.91, 26.0], [-1.46, 4.36, 27.61], [-4.21, 1.62, 27.58], [-7.42, 4.19, 27.58], [-10.16, 1.46, 27.61], [-5.84, 0.03, 28.85], [-8.76, 2.94, 53.92], [-0.06, 2.93, 53.53], [-0.06, 2.93, 51.55], [-10.22, 1.48, 50.79], [-10.23, 4.38, 50.79], [-8.77, 2.93, 50.05], [-8.77, 2.94, 48.05], [-0.06, 2.94, 47.84], [-8.77, 2.94, 45.28], [-0.06, 2.94, 45.06], [-0.06, 2.94, 43.06], [-10.23, 1.48, 42.31], [-10.23, 4.39, 42.31], [-8.77, 2.94, 41.55], [-8.77, 2.94, 39.55], [-0.06, 2.94, 39.34], [-8.77, 2.94, 36.78], [-0.06, 2.94, 36.56], [-0.06, 2.93, 34.57], [-10.22, 1.47, 33.88], [-10.22, 4.39, 33.87], [-8.78, 2.93, 33.07], [-8.82, 2.92, 31.13], [-0.04, 2.94, 30.49], [-2.95, 2.94, 53.92], [-5.87, 2.93, 53.53], [-5.87, 2.93, 51.55], [-4.42, 1.48, 50.79], [-4.42, 4.38, 50.79], [-2.96, 2.93, 50.05], [-2.97, 2.94, 48.05], [-5.87, 2.94, 47.84], [-2.96, 2.94, 45.28], [-5.87, 2.94, 45.06], [-5.87, 2.94, 43.06], [-4.42, 1.48, 42.31], [-4.42, 4.39, 42.31], [-2.97, 2.94, 41.55], [-2.97, 2.94, 39.55], [-5.87, 2.94, 39.34], [-2.96, 2.94, 36.78], [-5.87, 2.94, 36.56], [-5.87, 2.94, 34.55], [-4.43, 1.47, 33.82], [-4.43, 4.39, 33.81], [-2.95, 2.93, 33.07], [-2.92, 2.92, 31.13], [-5.84, 2.93, 30.65], [-0.05, 0.03, 53.92], [-2.96, 0.02, 53.53], [-2.96, 0.03, 51.55], [-1.51, 4.38, 50.79], [-1.51, 1.48, 50.79], [-0.06, 0.03, 50.05], [-0.06, 0.03, 48.05], [-2.96, 0.03, 47.84], [-0.06, 0.03, 45.28], [-2.96, 0.03, 45.06], [-2.97, 0.03, 43.06], [-1.51, 4.39, 42.31], [-1.51, 1.48, 42.31], [-0.06, 0.03, 41.55], [-0.06, 0.03, 39.55], [-2.96, 0.03, 39.34], [-0.06, 0.03, 36.78], [-2.96, 0.03, 36.56], [-2.97, 0.03, 34.56], [-1.51, 4.39, 33.88], [-1.51, 1.48, 33.88], [-0.06, 0.03, 33.1], [-0.06, 0.02, 31.15], [-2.77, 0.03, 30.53], [-5.86, 0.03, 53.92], [-8.77, 0.02, 53.53], [-8.77, 0.03, 51.55], [-7.32, 4.38, 50.79], [-7.32, 1.48, 50.79], [-5.87, 0.03, 50.05], [-5.87, 0.03, 48.05], [-8.77, 0.03, 47.84], [-5.87, 0.03, 45.28], [-8.77, 0.03, 45.06], [-8.77, 0.03, 43.06], [-7.32, 4.39, 42.31], [-7.32, 1.48, 42.31], [-5.87, 0.03, 41.55], [-5.87, 0.03, 39.55], [-8.77, 0.03, 39.34], [-5.87, 0.03, 36.78], [-8.77, 0.03, 36.56], [-8.76, 0.03, 34.56], [-7.3, 4.39, 33.82], [-7.3, 1.47, 33.82], [-5.87, 0.03, 33.02], [-5.87, 0.03, 31.04], [-8.92, 0.05, 30.54]], "relaxed_positions_A": [[-0.0, 0.0, 6.56], [-1.73, 1.73, 6.75], [-4.37, 4.37, 6.69], [-7.25, 1.46, 6.69], [-9.89, 4.08, 6.75], [-11.62, 2.91, 8.3], [-3.01, 5.8, 8.25], [-5.81, 2.91, 8.2], [-8.6, 0.02, 8.25], [-1.34, 4.53, 9.93], [-4.52, 1.35, 9.95], [-7.1, 4.46, 9.95], [-10.28, 1.29, 9.93], [-2.9, 2.9, 11.26], [-8.71, 2.9, 11.26], [-1.31, 1.31, 12.57], [-4.5, 4.5, 12.57], [-7.11, 1.31, 12.57], [-10.31, 4.5, 12.57], [-2.9, 0.0, 14.25], [0.0, 2.9, 14.25], [-8.71, 0.0, 14.25], [-5.81, 2.9, 14.25], [-1.6, 4.21, 15.76], [-4.21, 1.6, 15.76], [-7.41, 4.21, 15.76], [-10.02, 1.6, 15.76], [0.0, 0.0, 17.13], [-5.81, 0.0, 17.13], [-1.6, 1.6, 18.49], [-4.21, 4.21, 18.49], [-7.41, 1.6, 18.49], [-10.02, 4.21, 18.49], [0.0, 2.9, 20.01], [-2.9, 0.0, 20.01], [-5.81, 2.9, 20.01], [-8.71, 0.0, 20.01], [-1.31, 4.5, 21.69], [-4.5, 1.31, 21.69], [-7.11, 4.5, 21.69], [-10.31, 1.31, 21.69], [-2.9, 2.9, 22.99], [-8.71, 2.9, 22.99], [-1.31, 1.33, 24.36], [-4.49, 4.51, 24.35], [-7.14, 1.29, 24.35], [-10.31, 4.47, 24.35], [-2.87, 5.79, 26.02], [-0.0, 2.91, 26.05], [-8.76, 0.02, 26.02], [-5.81, 2.91, 25.98], [-1.46, 4.35, 27.58], [-4.22, 1.6, 27.54], [-7.41, 4.21, 27.54], [-10.16, 1.46, 27.58], [-5.84, 0.03, 28.9], [-8.76, 2.93, 53.94], [-0.05, 2.92, 53.54], [-0.05, 2.93, 51.56], [-10.22, 1.48, 50.8], [-10.22, 4.38, 50.8], [-8.77, 2.93, 50.06], [-8.77, 2.93, 48.06], [-0.05, 2.93, 47.85], [-8.77, 2.94, 45.29], [-0.05, 2.93, 45.08], [-0.05, 2.93, 43.08], [-10.22, 1.48, 42.32], [-10.22, 4.38, 42.32], [-8.77, 2.93, 41.56], [-8.77, 2.93, 39.56], [-0.05, 2.93, 39.35], [-8.77, 2.94, 36.79], [-0.05, 2.93, 36.58], [-0.05, 2.93, 34.58], [-10.21, 1.48, 33.86], [-10.21, 4.39, 33.87], [-8.78, 2.94, 33.07], [-8.82, 2.93, 31.1], [-0.04, 2.94, 30.57], [-2.95, 2.93, 53.94], [-5.86, 2.92, 53.54], [-5.86, 2.93, 51.56], [-4.41, 1.48, 50.8], [-4.41, 4.38, 50.8], [-2.96, 2.93, 50.06], [-2.96, 2.93, 48.06], [-5.86, 2.93, 47.85], [-2.96, 2.94, 45.29], [-5.86, 2.93, 45.08], [-5.86, 2.93, 43.08], [-4.41, 1.48, 42.32], [-4.41, 4.38, 42.32], [-2.96, 2.93, 41.56], [-2.96, 2.93, 39.56], [-5.86, 2.93, 39.35], [-2.96, 2.94, 36.79], [-5.86, 2.93, 36.58], [-5.86, 2.93, 34.57], [-4.42, 1.48, 33.82], [-4.43, 4.39, 33.81], [-2.94, 2.93, 33.07], [-2.92, 2.93, 31.1], [-5.85, 2.93, 30.74], [-0.04, 0.03, 53.94], [-2.96, 0.02, 53.54], [-2.96, 0.02, 51.56], [-1.5, 4.38, 50.8], [-1.5, 1.48, 50.8], [-0.05, 0.03, 50.06], [-0.05, 0.03, 48.06], [-2.96, 0.03, 47.85], [-0.05, 0.03, 45.29], [-2.96, 0.03, 45.08], [-2.96, 0.03, 43.08], [-1.51, 4.39, 42.32], [-1.51, 1.48, 42.32], [-0.05, 0.03, 41.56], [-0.05, 0.03, 39.56], [-2.96, 0.03, 39.35], [-0.05, 0.03, 36.79], [-2.96, 0.03, 36.58], [-2.97, 0.03, 34.57], [-1.51, 4.39, 33.86], [-1.51, 1.48, 33.86], [-0.05, 0.03, 33.1], [-0.05, 0.03, 31.12], [-2.75, 0.03, 30.61], [-5.85, 0.03, 53.94], [-8.77, 0.02, 53.54], [-8.77, 0.02, 51.56], [-7.31, 4.38, 50.8], [-7.31, 1.48, 50.8], [-5.86, 0.03, 50.06], [-5.86, 0.03, 48.06], [-8.77, 0.03, 47.85], [-5.86, 0.03, 45.29], [-8.77, 0.03, 45.08], [-8.77, 0.03, 43.08], [-7.32, 4.39, 42.32], [-7.32, 1.48, 42.32], [-5.86, 0.03, 41.56], [-5.86, 0.03, 39.56], [-8.77, 0.03, 39.35], [-5.86, 0.03, 36.79], [-8.77, 0.03, 36.58], [-8.76, 0.03, 34.57], [-7.3, 4.39, 33.81], [-7.3, 1.48, 33.81], [-5.86, 0.03, 33.03], [-5.87, 0.03, 31.02], [-8.95, 0.04, 30.61]], "largest_force_eV_per_A": 0.033}, "notes_on_the_results": {"warnings": ["AgIn₅Se₈'s bare levels, and so the dipole, are those of its partly filled plane, and may be far from a real surface's. So may the line-up, where the crystals hardly bond.", "In r²SCAN's narrower gaps the two crystals' bands overlap, so charge that passes between them may make the offsets too small."]}, "run_times": ["structure search with the learned potential PET-MAD and D3 (152 atoms): 224 s on 16 vCPUs (Intel Xeon).", "r²SCAN+rVV10 potentials and edges of a bulk crystal in our DFT code, 2 runs (8 to 14 atoms): 4 to 7 s each on 16 vCPUs (AMD EPYC).", "HSE06 band edges of a bulk crystal in our DFT code, 2 runs (8 to 14 atoms): 17 to 23 s each on 16 vCPUs (AMD EPYC).", "r²SCAN+rVV10 relaxation of a slab in our DFT code, 3 runs (56 to 152 atoms): 39 to 1,398 s each on 16 vCPUs (AMD EPYC).", "r²SCAN+rVV10 single point of a slab in our DFT code, 3 runs (56 to 152 atoms): 37 to 519 s each on 16 vCPUs (AMD EPYC)."]}